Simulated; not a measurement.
{"formula": "LiAc4RhO8", "space_group": "Cmmm", "property": "magnetic ground state among collinear orders", "method": {"name": "r²SCAN", "program": "dft", "known_error": "On insulators without a U in our tests, it told rightly whether a magnet has a net moment or is an antiferromagnet in 124 of 135, missed measured ordered moments by 0.4 μB on average, and gave an order to 9 of 22 that really have none."}, "notes": ["The moments are spins alone, and a site's is that within a sphere whose radius is about 0.4 of its atom's shortest bond. That holds only a third to three quarters of a 4d or 5d ion's spin.", "A label such as O2 counts that element's sites, in the structure's order.", "The values with spin–orbit coupling rest on a further run, with no atom moved and the spins started along c. All the others leave it out.", "The magnetic orders were compared without spin–orbit coupling, which is strong on Rh, and can change which is lowest."], "caution": "Some of these results are doubtful; see the notes after them.", "values": {"magnetic_order": "antiferromagnetic", "kind_of_order_is_decided_in_this_method": false, "net_moment_μB_per_formula_unit": 0.0, "site_moments_μB": {"Rh": [1.06, -1.06], "O2": [0.14, -0.14]}, "with_spin_orbit": {"sizes_of_spin_moments_μB": {"Rh": 1.05}}, "without_it_on_the_same_k_points": {"sizes_of_spin_moments_μB": {"Rh": 1.06}}, "list_of_orders": [{"order": "the ground state's order (spins opposed in all of the Rh–Rh pairs at 5.87 Å and half at 7.18 Å)", "energy_meV_per_magnetic_atom": -99}, {"order": "spins opposed in half of the Rh–Rh pairs at 5.87 Å and half at 7.18 Å", "energy_meV_per_magnetic_atom": -98}, {"order": "spins opposed in half of the Rh–Rh pairs at 5.87 Å and none at 7.18 Å", "energy_meV_per_magnetic_atom": -95}, {"order": "spins opposed in half of the Rh–Rh pairs at 5.87 Å and all at 7.18 Å", "energy_meV_per_magnetic_atom": -95}, {"order": "parallel spins", "energy_meV_per_magnetic_atom": 0}]}, "structure": {"cell": {"a": 5.896, "b": 13.088, "c": 5.847}, "sites": [["Li", "2a", 0, 0, 0], ["Rh", "2c", 0.5, 0, 0.5], ["Ac", "4i", 0, 0.3529, 0], ["Ac", "4j", 0, 0.1491, 0.5], ["O", "8m", 0.25, 0.25, 0.2474], ["O", "8o", 0.2589, 0, 0.2632]], "relaxed_in": "r²SCAN", "starting_structure": "a guess, made by putting other elements into another crystal's structure, and relaxing or resizing it with learned potentials"}, "ground_state": {"method": "r²SCAN", "program": "dft", "energy_above_hull_meV_per_atom": 13}, "notes_on_the_results": {"notes": ["By their coarse meshes of k-points, the list's energies can be several meV off.", "The magnetic order is undecided, since the states that were compared may fill their orbitals differently. The values are for the one that ends lowest. Spins are opposed in all of the Rh–Rh pairs at 5.85 Å and in all at 5.90 Å. The spins form alternating (111) layers, 4.0 Å apart.", "This is the lowest state found from seven collinear starts. The list's distances and energies, per Rh, are from rougher runs with fewer k-points, on the structure relaxed from parallel spins. With the two compared states relaxed and with the full k-points, this state lies 113 meV per Rh below parallel spins. The list leaves out further states, from −94 up. In the list, the state at 0 is a metal.", "Started afresh as the opposed orders were, parallel spins lie at −94 meV per Rh too, with another filling of the orbitals. So the differences from parallel spins in the list aren't couplings of the spins, and the order is in doubt.", "Without a U, the gap in r²SCAN of a compound with moments on an open d shell can be several times too narrow."]}}